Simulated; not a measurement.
{"series": "Adsorption of the compounds MF6 on amorphous HfO₂ with 6.7 F per nm²", "what_changes": "the central atom M", "about": "These values are gathered from the members' own records, and the series may have further members that aren't given here. A pair of members is compared in the methods that have both. The methods disagree on it if two put it in opposite orders, each by more than any stated margin, and it's otherwise too close to tell if one is within that margin. Signs are counted likewise. A percentage is null where the mean size is within the margin. Agreement between methods doesn't show that they're right.", "quantities": [{"quantity": "adsorption energy, in eV", "methods_and_checks": ["Plane-wave PAW DFT, with one adsorbate in a periodic slab's cell. A learned potential proposed the poses, r²SCAN+rVV10 relaxed the best, and the other functionals took its lowest structure, which they relaxed again on metals and left as it was elsewhere, so another form may be lower in them. Each value is for the lowest structure found in which the adsorbate stays whole, counted from the clean slab and the free adsorbate, and is negative for binding. A member that reacted in every start, or in effect in its lowest structure, is missing. Reactions weren't searched for and no barrier was calculated, so a member with no remark on a lower product may be only metastable too. Members can also differ in their cell, as each one's coverage shows, and unlike surfaces in their slab's thickness and in how fully they're ended."], "members": [{"member": "SF6", "note": "0.8 per nm²; F partly bonded to the surface's Hf at 2.77 Å, reaching below the outermost atoms; counted from a metastable form of the clean slab; its class is unchecked against measurements", "r²SCAN+rVV10": -0.54, "rev-vdW-DF2": -0.36, "RPBE-D3": -0.33, "HSE06-D3": -0.5, "ωB97M-V": -0.54}, {"member": "MoF6", "note": "0.8 per nm²; Mo bonded to the surface's O at 1.77 Å, with 3 Hf–O bonds of the slab opened, reaching below the outermost atoms; counted from a metastable form of the clean slab; its class is unchecked against measurements", "r²SCAN+rVV10": -1.72, "rev-vdW-DF2": -1.06, "RPBE-D3": -0.69, "HSE06-D3": -1.49, "ωB97M-V": -1.72}, {"member": "WF6", "note": "0.8 per nm²; W bonded to the surface's O at 1.80 Å, with 3 Hf–O and 1 Hf–F bonds of the slab opened, reaching below the outermost atoms; counted from a metastable form of the clean slab; its class is unchecked against measurements", "r²SCAN+rVV10": -1.71, "rev-vdW-DF2": -1.0, "RPBE-D3": -0.38, "HSE06-D3": -1.45, "ωB97M-V": -1.71}], "agreement": {"margin": 0.05, "all methods": {"on_each_member's_sign": {"agree": 3, "disagree": 0}, "on_each_pair's_order": {"agree": 1, "disagree": 0, "too_close_to_tell": 2}}, "rev-vdW-DF2 against r²SCAN+rVV10": {"on_each_member's_sign": {"agree": 3, "disagree": 0}, "on_each_pair's_order": {"agree": 2, "disagree": 0, "too_close_to_tell": 1}, "mean_difference": 0.517, "mean_absolute_difference_as_percent_of_the_mean_size": 39.0, "mean_absolute_difference_in_changes_between_members_as_percent_of_their_mean_size": 44.9}, "RPBE-D3 against r²SCAN+rVV10": {"on_each_member's_sign": {"agree": 3, "disagree": 0}, "on_each_pair's_order": {"agree": 1, "disagree": 0, "too_close_to_tell": 2}, "mean_difference": 0.857, "mean_absolute_difference_as_percent_of_the_mean_size": 64.7, "mean_absolute_difference_in_changes_between_members_as_percent_of_their_mean_size": 94.9}, "HSE06-D3 against r²SCAN+rVV10": {"on_each_member's_sign": {"agree": 3, "disagree": 0}, "on_each_pair's_order": {"agree": 2, "disagree": 0, "too_close_to_tell": 1}, "mean_difference": 0.177, "mean_absolute_difference_as_percent_of_the_mean_size": 13.4, "mean_absolute_difference_in_changes_between_members_as_percent_of_their_mean_size": 18.6}, "ωB97M-V against r²SCAN+rVV10": {"on_each_member's_sign": {"agree": 3, "disagree": 0}, "on_each_pair's_order": {"agree": 2, "disagree": 0, "too_close_to_tell": 1}, "mean_difference": 0.0, "mean_absolute_difference_as_percent_of_the_mean_size": 0.0, "mean_absolute_difference_in_changes_between_members_as_percent_of_their_mean_size": 0.0}}}]}